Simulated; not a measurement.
{"formula": "RaZnAsF", "space_group": "P4/nmm", "property": "lattice thermal conductivity", "of": {"temperature_K": 300}, "method": {"name": "the phonons' Boltzmann equation with three-phonon, four-phonon and isotope scattering, and wave-like tunnelling between branches, on forces from r²SCAN", "program": "The DFT code, phono3py 4.13 and FourPhonon 1.3, with our own scripts for the force constants", "known_error": "In our test of r²SCAN near 300 K on 44 crystals that are bonded in three dimensions, it lay typically 13% above single crystals' measured values and 50% above polycrystals', and one in ten was off by a factor of 2."}, "notes": ["The crystal is taken as perfectly ordered, and any mixing of its elements on one kind of site, as in a solid solution, would usually lower the conductivity, and greatly if their masses differ widely.", "The conductivity is a mean over directions, for the perfect lattice as it is at 0 K, whether or not that survives to this temperature.", "The force constants were fitted to the forces in 90 randomly displaced supercells, with Born charges found by perturbation theory with r²SCAN.", "The strongest bonds set the cubic forces' share, which says little of a loosely held atom.", "The carriers' medians are weighted by the heat that each mode carries, and that of the free path needn't be the product of the other two. These medians follow whichever modes still carry the heat, so more scattering can raise them.", "Branches are counted from the lowest at each wavevector.", "The phonons' mesh has 1,183 wavevectors, and a listed mode's share of the heat is that of all its equivalent wavevectors together. The modes nearest Γ also stand for the longer waves that the mesh misses, so their shares, and those of the lowest frequencies, depend on the mesh.", "Tunnelling between branches is in the conductivity, and is left out of the shares of the heat and of the medians.", "Ra is taken as one isotope, and the defects that radioactive decay leaves in a real crystal, which lower its conductivity, are left out.", "Wavevectors q are in the reciprocal axes of the conventional cell.", "The vibrations are calculated without spin–orbit coupling, which can shift them with such heavy atoms.", "The remaining notes are on the crystal's structure and ground state.", "Nearly all the compounds of Ra from which the hull is built are copies of like elements' compounds, so a missing competing phase is likelier than usual.", "With spin–orbit coupling a gap in r²SCAN is usually too narrow, so it needn't be nearer the real one than the gap without."], "caution": "Some of these results are doubtful; see the notes after them.", "structure": {"origin_choice": 2, "cell": {"a": 4.299, "c": 9.849}, "sites": [["Ra", "2c", 0.25, 0.25, 0.3326], ["Zn", "2a", 0.75, 0.25, 0], ["As", "2c", 0.25, 0.25, 0.8528], ["F", "2b", 0.75, 0.25, 0.5]], "relaxed_in": "r²SCAN", "starting_structure": "a guess, made by putting other elements into another crystal's structure, with its cell estimated from like compounds, by learned potentials and a fit to DFT's volumes"}, "values": {"conductivity_W_per_m_K": 3.4, "conductivity_by_axis_W_per_m_K": {"a": 3.9, "b": 3.9, "c": 2.5}, "isotopically_pure_conductivity_W_per_m_K": 3.4, "conductivity_in_100_nm_grains_W_per_m_K": 2.4, "conductivity_by_axis_within_one_100_nm_grain_W_per_m_K": {"a": 2.9, "b": 2.9, "c": 1.4}, "frequency_below_which_heat_is_carried_in_100_nm_grains_cm-1": {"50%": 55, "90%": 189}, "percent_of_heat_by_the_lowest_three_branches_in_100_nm_grains": 55, "lattice_thermal_diffusivity_mm2_per_s": 1.9, "isochoric_heat_capacity_MJ_per_m3_K": 1.74, "heat_carriers": {"median_free_path_nm": 20, "median_speed_km_per_s": 1.7, "median_lifetime_ps": 13, "percent_of_heat_capacity_that_carries_half_the_heat": 2.2}, "frequency_below_which_heat_is_carried_cm-1": {"50%": 44, "90%": 105}, "percent_of_heat_by_frequency_cm-1": {"0 to 25": 26, "25 to 50": 32, "50 to 75": 20, "75 to 100": 12, "100 to 125": 2, "125 to 150": 0, "150 to 175": 0, "175 to 200": 2, "200 to 225": 3, "over 225": 3}, "percent_of_heat_by_branch": {"1": 22, "2": 17, "3": 27, "4": 5, "5": 5, "6": 3, "7 to 24": 21}, "modes_that_carry_the_most_heat": [{"branch": 3, "at": "q = (0, 0, 1/7)", "equivalent_wavevectors": 2, "frequency_cm-1": 16, "speed_km_per_s": 3.2, "lifetime_ps": 280, "percent_of_heat": 5.0}, {"branch": 3, "at": "q = (1/13, 0, 0)", "equivalent_wavevectors": 4, "frequency_cm-1": 22, "speed_km_per_s": 3.6, "lifetime_ps": 71, "percent_of_heat": 4.4}, {"branch": 1, "at": "q = (1/13, 0, 0)", "equivalent_wavevectors": 4, "frequency_cm-1": 11, "speed_km_per_s": 1.8, "lifetime_ps": 190, "percent_of_heat": 3.0}, {"branch": 3, "at": "q = (1/13, 0, 1/7)", "equivalent_wavevectors": 8, "frequency_cm-1": 28, "speed_km_per_s": 3.6, "lifetime_ps": 29, "percent_of_heat": 2.8}, {"branch": 1, "at": "q = (1/13, 0, 1/7)", "equivalent_wavevectors": 8, "frequency_cm-1": 14, "speed_km_per_s": 1.8, "lifetime_ps": 81, "percent_of_heat": 1.8}, {"branch": 3, "at": "q = (1/13, 1/13, 0)", "equivalent_wavevectors": 4, "frequency_cm-1": 29, "speed_km_per_s": 3.3, "lifetime_ps": 42, "percent_of_heat": 1.8}, {"branch": 2, "at": "q = (1/13, 0, 1/7)", "equivalent_wavevectors": 8, "frequency_cm-1": 15, "speed_km_per_s": 1.9, "lifetime_ps": 57, "percent_of_heat": 1.5}, {"branch": 1, "at": "q = (1/13, 1/13, 1/7)", "equivalent_wavevectors": 8, "frequency_cm-1": 17, "speed_km_per_s": 1.9, "lifetime_ps": 56, "percent_of_heat": 1.3}], "heat_capacity_weighted_anharmonic_linewidth_percent_of_frequency": 2.3, "cubic_forces_at_classical_thermal_displacements_percent_of_harmonic": 23, "four_phonon_percent_of_heat_carrying_phonons_scattering": 8, "tunnelling_percent_of_conductivity": 3}, "ground_state": {"method": "r²SCAN", "program": "dft", "energy_above_hull_meV_per_atom": 0, "magnetic_order": "none"}, "notes_on_the_results": {"notes": ["The conductivity would be 10% higher without four-phonon scattering, and 2% lower in the relaxation-time approximation.", "Our own correction for the longest sound waves, which phono3py's mesh samples poorly, gives 10% of the conductivity.", "The grains' walls are taken to scatter every phonon. The conductivity in grains includes 0.10 W/(m K) of tunnelling, which was calculated again with the walls' scattering added to the modes' widths. The values by axis within one grain include tunnelling.", "Tunnelling isn't calculated again for the mean values without four-phonon scattering and with one isotope of each element, but is held at 0.10 W/(m K).", "By the fitted force constants, the lowest optical mode at Γ is 58 cm⁻¹, moving the atoms mostly perpendicular to c, with 72% of its kinetic energy on Ra and 21% on As; and the lowest mode of the waves that double the cell, at Z, is 32 cm⁻¹, moving the atoms mostly perpendicular to c, with 85% of its kinetic energy on Ra. Under 40 cm⁻¹ the fit can be off by tens of cm⁻¹, and can hide a weak instability. A mode can be low because its atoms are heavy, so these shares needn't show which atom is held most loosely.", "A separate calculation of its harmonic spectrum, by frozen waves, found no imaginary mode at its own wavevectors.", "The remaining notes are on the crystal's structure and ground state.", "In r²SCAN, a gap as narrow as this crystal's is often half the real one, or less."]}, "run_times": {"this_property": ["Drawing of randomly displaced supercells: 1 s on 4 vCPUs (Intel Xeon).", "r²SCAN single point, 94 runs: from 42 s (24 atoms, 36 k-points) to 7.7 min (40 atoms, 4×4×4 k-mesh) on 16 vCPUs (Intel Xeon), summing to 3.4 h.", "r²SCAN DFPT permittivity and Born charges with their ground state (8 atoms, 216 k-points, 288-point k-mesh for the field's response in a reduced basis, 1,584-point k-mesh for the sum of the electric susceptibility): 5.0 min on 16 vCPUs (Intel Xeon).", "phono3py and FourPhonon, phonon Boltzmann transport with three-phonon scattering and randomly sampled four-phonon processes, after a fit of force constants to given forces (8 atoms, 1,183 three-phonon q-points): 2.6 min on 16 vCPUs (AMD EPYC).", "Together these used 57 vCPU-hours."]}}